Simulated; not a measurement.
{"material": "P6/mmm LaGa₂(10-11) on Pmc2₁ ScAlN₂(110) [wurtzite (10-10)]", "family": "metals on semiconductors and insulators", "design": {"substrate": "ScAlN2", "film": "LaGa2", "fit": 1}, "method": "One abrupt interface between two stoichiometric slabs in vacuum, at 0 K, with the film strained to the substrate. Indices are on the axes of each space group's standard setting. Each crystal was relaxed beforehand in r²SCAN+rVV10 in VASP. The learned potential PET-MAD ranked its faces and endings, and with D3 chose the arrangement, and but for magnetic metals and some other magnets set the film's thinning and inner displacements and each slab's far face, which DFT holds as they are. r²SCAN+rVV10 in our DFT code (PAW, 480 eV, dipole correction) relaxed up to 6 Å on each side of the interface, and the same atoms of each slab alone, for up to three pairs of endings. The values are those of the pair with the highest work of separation less the cost of its two cuts, which is the potential's less what the bare slabs gain in DFT. Band edges are those of the unstrained bulk crystals in HSE06, plus any spin–orbit shift from r²SCAN in VASP, lined up by the atoms' potentials in each slab's middle, and followed to the interface along any field there.", "check_against_measurements": {"summary": "The barriers were compared with published measurements on 249 pairs, whatever face was measured and with a pair's two barriers related by its measured gap, and were 0.45 eV off for electrons and 0.53 for holes (root mean square), with the largest misses on wide gaps. Their differences between two substrates under one metal beat predicting none, though for electrons only narrowly without the gaps of over 5 eV, but those between two metals on one substrate didn't: they were 0.44 eV off against 0.38, though 70% of those measured at 0.2 eV or more had the right sign. The works were compared with those of 62 pairs, mostly from liquid drops on ceramics or glass and then raised by 28% (the median by which the solid metals' calculated surface energies exceed their liquids' measured surface tensions), and were 0.76 J/m² too high on average, most of all on nitrides, SiC and diamond, and their differences were worse than predicting none (1.04 against 0.54 J/m²). The dipole is unchecked. Where two metals' barriers were calculated to differ by 0.65 eV or more, the measured difference was typically a third of that, so a ranking of metals is the calculation's, and may not hold in real contacts. The 25 electron barriers that were calculated at 0.6 eV or less, with 1.5 eV or more for holes, were 0.5 eV too low on average. About a fifth of the library was added after this comparison: most of its magnets, ordered alloys and semimetals, every crystal of over 24 atoms, and those with Pr, Nd or a noble gas. Eleven electron barriers with those metals, seven of them Cr's, were then 0.77 eV off, or 0.43 without Cr on BN, which was 2.2 eV too low. Three more were stopped unfinished.", "properties": {"electron barrier": {"bar": "missed, with an error in a change of substrate of 0.63 eV, against a bar of 0.40 and 1.31 for predicting no change", "least_change_taken_as_resolved": "0.65 eV"}, "hole barrier": {"bar": "missed, with an error in a change of substrate of 0.80 eV, against a bar of 0.40 and 1.71 for predicting no change", "least_change_taken_as_resolved": "0.8 eV"}}, "failed": {"a barrier's change between two metals on one substrate": "an error of 0.44 eV, against a bar of 0.40 and 0.38 for predicting no change", "work of separation": "an error in a change of 1.04 J/m², against a bar of 0.45 and 0.54 for predicting no change"}}, "known_limit": "Against measurements of liquid metals on crystals with a gap, this method's works of separation did worse than predicting no change. They are those of ideal, clean faces, and can be many times the measured ones, above all on diamond, SiC and nitrides.", "warnings": ["ScAlN₂ is a small ordered cell, which stands for a crystal whose mixed atoms are usually disordered. Its gap and band edges may differ from a random one's by a few tenths of an eV.", "Nothing tests how far the two crystals would react in time, or whether this interface could be grown. Other faces, endings or oxygen contents can give very different values."], "substrate": {"formula": "ScAlN2", "space_group": "Pmc2_1", "lattice_lengths_A": [3.322, 5.916, 4.934], "face": "(110)", "cells_in_the_ending": 1, "outer_planes_before_relaxing": "ScAlN₂, ScAlN₂ at 1.0 Å, ScAlN₂ at 3.0 Å", "on_the_relaxed_bare_face": "each element's outermost atom lies at a depth of 0.0 Å for Sc, 0.1 Å for N and 0.5 Å for Al", "hse06_gap_eV": 4.21, "r2scan_rvv10_gap_without_spin_orbit_coupling_eV": 3.37, "spin_orbit_coupling_included": false, "bare_ionisation_energy_eV": 5.17, "bare_electron_affinity_eV": 0.96}, "film": {"formula": "LaGa2", "space_group": "P6/mmm", "lattice_lengths_A": [4.283, 4.283, 4.457], "face": "(10-11)", "cells_in_the_ending": 1, "outer_planes_before_relaxing": "Ga, La at 0.5 Å, Ga at 1.0 Å, Ga at 2.9 Å", "on_the_relaxed_bare_face": "each element's outermost atom lies at a depth of 0.0 Å for Ga and 0.3 Å for La", "note": "The lattice lengths are the unstrained crystal's, and the bare levels the strained film's.", "bare_work_function_eV": 3.68}, "fit": "4 cells of LaGa₂(10-11) on 3 of ScAlN₂(110), with [1-210] along [1-11], in 100.4 Å² and 228 atoms; the film is strained by +3.6% and −2.4% in the plane and −0.2% along its normal", "values": {"electron_barrier_eV": 1.7, "hole_barrier_eV": 2.51, "work_of_separation_J_per_m2": 1.47, "shortest_distance_across_A": 2.05, "interface_dipole_eV": 1.02}, "standard_errors": {}, "definitions": {"electron_barrier_eV": "The substrate's conduction edge less the Fermi level.", "hole_barrier_eV": "The Fermi level less the substrate's valence edge.", "work_of_separation_J_per_m2": "The energy to part the interface into two relaxed slabs, with the film still strained.", "shortest_distance_across_A": "The shortest distance between an atom of the substrate and one of the film.", "interface_dipole_eV": "How far joining raises the film's levels against the substrate's, from where a common vacuum level puts them."}, "search": ["the learned potential PET-MAD, with D3's dispersion, relaxed 32 placings, and has a work of separation of 1.63 J/m² for this one", "ScAlN₂ ends, before relaxing and in one cell of its face, in ScAlN₂, ScAlN₂ at 1.0 Å, ScAlN₂ at 3.0 Å", "LaGa₂ ends, before relaxing and in one cell of its face, in Ga, La at 0.5 Å, Ga at 1.0 Å, Ga at 2.9 Å", "ScAlN₂'s indices are on its ordered cell's axes, and its (110) is the (10-10) face of its parent wurtzite"], "other_endings": [], "bonding": "shortest distance across 2.05 Å (Ga–N, the film's atom first); contacts within 1.17 times their covalent radii and 0.7 Å of both atoms' shortest: Ga–N 2.0 per nm² at 2.05–2.15 Å, La–N 4.0 per nm² at 2.45–3.24 Å, Ga–Al 2.0 per nm² at 2.57–2.61 Å, Ga–Sc 4.0 per nm² at 2.70–3.23 Å, La–Al 3.0 per nm² at 3.11–3.32 Å, La–Sc 1.0 per nm² at 3.23 Å", "structure": {"cell_A": [[4.934, 6.784, 0.0], [-9.868, 6.784, 0.0], [0.0, 0.0, 46.08]], "symbols": "N Sc Al N N Al Sc N N Sc Al N N Al Sc N N Sc Al N N Al Sc N N Sc Al N N Al Sc N N Sc Al N N Al Sc N N Sc Al N N Al Sc N N Sc Al N N Al Sc N N Sc Al N N Al Sc N N Sc Al N N Al Sc N N Sc Al N N Al Sc N N Sc Al N N Al Sc N N Sc Al N N Al Sc N N Sc Al N N Al Sc N N Sc Al N N Al Sc N N Sc Al N N Al Sc N N Sc Al N N Al Sc N N Sc Al N N Al Sc N N Sc Al N N Al Sc N N Sc Al N N Al Sc N N Sc Al N N Al Sc N N Sc Al N N Al Sc N Ga La Ga Ga La Ga Ga La Ga Ga La Ga Ga La Ga Ga La Ga Ga La Ga Ga La Ga Ga La Ga Ga La Ga Ga La Ga Ga La Ga Ga La Ga Ga La Ga Ga La Ga Ga La Ga Ga La Ga Ga La Ga Ga La Ga Ga La Ga", "substrate_atoms": 168, "positions_from_the_learned_potential_A": [[-5.37, 4.73, 7.03], [-2.42, 11.46, 6.87], [-2.27, 8.01, 7.35], [-0.53, 7.91, 6.98], [-7.93, 6.41, 7.8], [-4.9, 13.14, 7.83], [-0.01, 9.66, 7.86], [-2.77, 9.68, 7.96], [-5.26, 6.38, 9.79], [-7.41, 6.29, 9.83], [-2.37, 9.66, 9.88], [-0.5, 9.54, 9.88], [-2.96, 8.08, 10.69], [-4.86, 7.99, 10.76], [-4.94, 4.52, 10.8], [-2.78, 11.26, 10.85], [-0.31, 8.01, 12.66], [-2.47, 7.97, 12.69], [-2.38, 11.28, 12.73], [-5.43, 4.39, 12.79], [-2.96, 9.74, 13.6], [-4.84, 9.63, 13.66], [-4.94, 6.16, 13.7], [-7.71, 6.12, 13.73], [-0.31, 9.64, 15.56], [-2.47, 9.59, 15.58], [-7.31, 6.12, 15.63], [-5.43, 6.02, 15.69], [-2.96, 11.36, 16.5], [-4.84, 11.26, 16.55], [-0.0, 7.78, 16.6], [-2.77, 7.74, 16.62], [-5.24, 4.48, 18.46], [-2.47, 11.22, 18.48], [-2.38, 7.75, 18.52], [-0.5, 7.64, 18.58], [-7.9, 6.2, 19.39], [-4.84, 12.88, 19.45], [-0.0, 9.41, 19.49], [-2.77, 9.37, 19.52], [-5.25, 6.12, 21.33], [-7.43, 6.07, 21.37], [-2.4, 9.41, 21.42], [-0.52, 9.33, 21.48], [-2.93, 7.85, 22.33], [-4.81, 7.71, 22.27], [-4.93, 4.32, 22.34], [-2.86, 11.01, 22.43], [-0.27, 7.82, 24.15], [-2.39, 7.78, 24.32], [-2.47, 11.16, 24.32], [-5.51, 4.32, 24.33], [-2.99, 9.61, 25.33], [-4.76, 9.26, 24.92], [-4.72, 5.94, 25.32], [-7.97, 5.93, 25.28], [-5.37, 11.51, 7.03], [2.52, 4.68, 6.87], [-7.2, 8.01, 7.35], [-5.46, 7.91, 6.98], [1.93, 6.41, 7.8], [0.04, 6.36, 7.83], [-4.94, 9.66, 7.86], [-7.7, 9.68, 7.96], [4.61, 6.38, 9.79], [2.46, 6.29, 9.83], [-7.3, 9.66, 9.88], [-5.43, 9.54, 9.88], [-7.9, 8.08, 10.69], [0.08, 1.21, 10.76], [-4.94, 11.3, 10.8], [2.16, 4.48, 10.85], [-5.24, 8.01, 12.66], [-7.4, 7.97, 12.69], [2.56, 4.5, 12.73], [-5.43, 11.18, 12.79], [1.97, 2.95, 13.6], [0.09, 2.85, 13.66], [-4.94, 12.94, 13.7], [2.16, 6.12, 13.73], [-5.24, 9.64, 15.56], [-7.4, 9.59, 15.58], [2.56, 6.12, 15.63], [-5.43, 12.8, 15.69], [1.97, 4.58, 16.5], [0.09, 4.47, 16.55], [-4.94, 7.78, 16.6], [-7.71, 7.74, 16.62], [-5.24, 11.26, 18.46], [2.46, 4.44, 18.48], [-7.31, 7.75, 18.52], [-5.43, 7.64, 18.58], [1.97, 6.2, 19.39], [0.09, 6.1, 19.45], [-4.94, 9.41, 19.49], [-7.71, 9.37, 19.52], [-5.26, 12.88, 21.35], [2.44, 6.07, 21.38], [-7.32, 9.36, 21.41], [-5.43, 9.29, 21.5], [-7.92, 7.83, 22.32], [0.07, 0.94, 22.3], [-5.0, 11.07, 22.41], [2.16, 4.18, 22.45], [-5.2, 7.66, 24.15], [-7.4, 7.69, 24.3], [2.49, 4.16, 24.36], [-5.5, 10.88, 24.5], [-7.93, 9.42, 25.38], [0.06, 2.49, 25.15], [-5.18, 12.8, 25.31], [2.09, 5.86, 25.18], [-0.44, 4.73, 7.03], [-2.42, 4.68, 6.87], [2.67, 8.01, 7.35], [-0.53, 1.12, 6.98], [-3.0, 6.41, 7.8], [-4.9, 6.36, 7.83], [-0.01, 2.88, 7.86], [-2.77, 2.9, 7.96], [-0.33, 6.38, 9.79], [-2.48, 6.29, 9.83], [-2.37, 2.87, 9.88], [-0.5, 2.75, 9.88], [1.97, 8.08, 10.69], [0.08, 7.99, 10.76], [-0.01, 4.52, 10.8], [-2.78, 4.48, 10.85], [-0.31, 1.23, 12.66], [2.46, 7.97, 12.69], [-2.38, 4.5, 12.73], [-0.5, 4.39, 12.79], [-2.96, 2.95, 13.6], [0.09, 9.63, 13.66], [-0.0, 6.16, 13.7], [-2.77, 6.12, 13.73], [-0.31, 2.85, 15.56], [-2.47, 2.81, 15.58], [-2.38, 6.12, 15.63], [-0.5, 6.02, 15.69], [-2.96, 4.58, 16.5], [-4.84, 4.47, 16.55], [-0.0, 1.0, 16.6], [2.16, 7.74, 16.62], [-0.31, 4.48, 18.46], [-2.47, 4.44, 18.48], [2.56, 7.75, 18.52], [-0.5, 0.86, 18.58], [-2.96, 6.2, 19.39], [-4.84, 6.1, 19.45], [-0.0, 2.63, 19.49], [-2.77, 2.59, 19.52], [-0.28, 6.1, 21.36], [-2.44, 6.08, 21.37], [-2.37, 2.6, 21.39], [-0.5, 2.51, 21.48], [1.97, 7.86, 22.28], [0.1, 7.76, 22.26], [0.01, 4.24, 22.38], [-2.77, 4.21, 22.4], [-0.42, 0.96, 24.16], [2.38, 7.83, 24.28], [-2.38, 4.21, 24.27], [-0.5, 4.11, 24.43], [-3.08, 2.8, 25.34], [0.04, 9.5, 25.01], [-0.03, 5.99, 25.14], [-2.61, 5.86, 25.19], [-6.28, 5.61, 39.21], [-3.17, 6.0, 38.94], [-5.97, 7.96, 38.55], [-3.73, 3.84, 36.69], [-6.52, 5.8, 36.06], [-3.17, 6.02, 35.7], [-4.49, 6.93, 33.8], [-3.59, 3.78, 33.32], [-6.4, 5.71, 32.84], [-1.48, 4.81, 30.84], [-4.31, 6.79, 30.68], [-3.6, 3.77, 30.05], [-5.09, 4.73, 28.15], [-1.85, 4.79, 27.46], [-4.76, 7.22, 27.76], [-0.11, 3.91, 39.21], [3.0, 4.3, 38.94], [0.2, 6.26, 38.55], [-7.43, 8.93, 36.69], [-0.36, 4.1, 36.06], [3.0, 4.32, 35.7], [1.68, 5.23, 33.8], [-7.29, 8.86, 33.32], [-0.23, 4.02, 32.84], [-5.35, 10.07, 31.04], [1.79, 5.14, 30.32], [-6.93, 8.69, 29.72], [1.61, 2.95, 27.45], [-4.98, 10.16, 27.84], [1.88, 5.44, 27.18], [-3.82, 9.0, 39.21], [-0.7, 9.39, 38.94], [-3.5, 11.35, 38.55], [-1.26, 7.23, 36.69], [-4.06, 9.19, 36.06], [-0.7, 9.41, 35.7], [-2.02, 10.32, 33.8], [-1.13, 7.17, 33.32], [-3.93, 9.11, 32.84], [0.97, 8.26, 30.89], [-1.9, 10.25, 30.5], [-1.02, 7.06, 30.12], [-2.49, 7.92, 28.42], [1.12, 8.43, 27.7], [-1.72, 9.66, 26.95], [2.35, 7.31, 39.21], [0.53, 0.91, 38.94], [-2.27, 2.87, 38.55], [-4.96, 12.32, 36.69], [2.11, 7.49, 36.06], [0.53, 0.93, 35.7], [-0.79, 1.84, 33.8], [-4.83, 12.26, 33.32], [2.24, 7.41, 32.84], [-7.78, 6.73, 31.04], [-0.64, 1.73, 30.58], [-4.65, 12.2, 30.08], [3.97, 6.36, 28.14], [-7.67, 6.51, 27.65], [-0.66, 1.9, 27.56]], "relaxed_positions_A": [[-5.37, 4.73, 7.03], [-2.42, 11.46, 6.87], [-2.27, 8.01, 7.35], [-0.53, 7.91, 6.98], [-7.93, 6.41, 7.8], [-4.9, 13.14, 7.83], [-0.01, 9.66, 7.86], [-2.77, 9.68, 7.96], [-5.26, 6.38, 9.79], [-7.41, 6.29, 9.83], [-2.37, 9.66, 9.88], [-0.5, 9.54, 9.88], [-2.96, 8.08, 10.69], [-4.86, 7.99, 10.76], [-4.94, 4.52, 10.8], [-2.78, 11.26, 10.85], [-0.31, 8.01, 12.66], [-2.47, 7.97, 12.69], [-2.38, 11.28, 12.73], [-5.43, 4.39, 12.79], [-2.96, 9.74, 13.6], [-4.84, 9.63, 13.66], [-4.94, 6.16, 13.7], [-7.71, 6.12, 13.73], [-0.31, 9.64, 15.56], [-2.47, 9.59, 15.58], [-7.31, 6.12, 15.63], [-5.43, 6.02, 15.69], [-2.96, 11.36, 16.5], [-4.84, 11.26, 16.55], [-0.0, 7.78, 16.6], [-2.77, 7.74, 16.62], [-5.24, 4.48, 18.46], [-2.47, 11.22, 18.48], [-2.38, 7.75, 18.52], [-0.5, 7.64, 18.58], [-7.9, 6.2, 19.39], [-4.84, 12.88, 19.45], [-0.0, 9.41, 19.49], [-2.77, 9.37, 19.52], [-5.24, 6.1, 21.32], [-7.42, 6.05, 21.37], [-2.39, 9.39, 21.44], [-0.51, 9.32, 21.47], [-2.91, 7.83, 22.32], [-4.79, 7.7, 22.28], [-4.94, 4.3, 22.38], [-2.85, 11.01, 22.44], [-0.29, 7.79, 24.15], [-2.43, 7.75, 24.36], [-2.5, 11.14, 24.37], [-5.53, 4.27, 24.35], [-3.03, 9.59, 25.34], [-4.81, 9.26, 24.93], [-4.74, 5.91, 25.32], [-7.95, 5.92, 25.35], [-5.37, 11.51, 7.03], [2.52, 4.68, 6.87], [-7.2, 8.01, 7.35], [-5.46, 7.91, 6.98], [1.93, 6.41, 7.8], [0.04, 6.36, 7.83], [-4.94, 9.66, 7.86], [-7.7, 9.68, 7.96], [4.61, 6.38, 9.79], [2.46, 6.29, 9.83], [-7.3, 9.66, 9.88], [-5.43, 9.54, 9.88], [-7.9, 8.08, 10.69], [0.08, 1.21, 10.76], [-4.94, 11.3, 10.8], [2.16, 4.48, 10.85], [-5.24, 8.01, 12.66], [-7.4, 7.97, 12.69], [2.56, 4.5, 12.73], [-5.43, 11.18, 12.79], [1.97, 2.95, 13.6], [0.09, 2.85, 13.66], [-4.94, 12.94, 13.7], [2.16, 6.12, 13.73], [-5.24, 9.64, 15.56], [-7.4, 9.59, 15.58], [2.56, 6.12, 15.63], [-5.43, 12.8, 15.69], [1.97, 4.58, 16.5], [0.09, 4.47, 16.55], [-4.94, 7.78, 16.6], [-7.71, 7.74, 16.62], [-5.24, 11.26, 18.46], [2.46, 4.44, 18.48], [-7.31, 7.75, 18.52], [-5.43, 7.64, 18.58], [1.97, 6.2, 19.39], [0.09, 6.1, 19.45], [-4.94, 9.41, 19.49], [-7.71, 9.37, 19.52], [-5.27, 12.88, 21.33], [2.44, 6.07, 21.39], [-7.3, 9.35, 21.42], [-5.41, 9.28, 21.49], [-7.9, 7.81, 22.28], [0.08, 0.93, 22.31], [-4.99, 11.08, 22.4], [2.17, 4.19, 22.4], [-5.16, 7.63, 24.14], [-7.37, 7.65, 24.28], [2.53, 4.14, 24.32], [-5.45, 10.92, 24.45], [-7.82, 9.37, 25.17], [0.19, 2.46, 25.18], [-5.16, 12.8, 25.35], [2.09, 5.83, 25.17], [-0.44, 4.73, 7.03], [-2.42, 4.68, 6.87], [2.67, 8.01, 7.35], [-0.53, 1.12, 6.98], [-3.0, 6.41, 7.8], [-4.9, 6.36, 7.83], [-0.01, 2.88, 7.86], [-2.77, 2.9, 7.96], [-0.33, 6.38, 9.79], [-2.48, 6.29, 9.83], [-2.37, 2.87, 9.88], [-0.5, 2.75, 9.88], [1.97, 8.08, 10.69], [0.08, 7.99, 10.76], [-0.01, 4.52, 10.8], [-2.78, 4.48, 10.85], [-0.31, 1.23, 12.66], [2.46, 7.97, 12.69], [-2.38, 4.5, 12.73], [-0.5, 4.39, 12.79], [-2.96, 2.95, 13.6], [0.09, 9.63, 13.66], [-0.0, 6.16, 13.7], [-2.77, 6.12, 13.73], [-0.31, 2.85, 15.56], [-2.47, 2.81, 15.58], [-2.38, 6.12, 15.63], [-0.5, 6.02, 15.69], [-2.96, 4.58, 16.5], [-4.84, 4.47, 16.55], [-0.0, 1.0, 16.6], [2.16, 7.74, 16.62], [-0.31, 4.48, 18.46], [-2.47, 4.44, 18.48], [2.56, 7.75, 18.52], [-0.5, 0.86, 18.58], [-2.96, 6.2, 19.39], [-4.84, 6.1, 19.45], [-0.0, 2.63, 19.49], [-2.77, 2.59, 19.52], [-0.29, 6.09, 21.36], [-2.45, 6.06, 21.39], [-2.37, 2.59, 21.41], [-0.49, 2.5, 21.47], [1.97, 7.85, 22.29], [0.09, 7.75, 22.28], [0.02, 4.23, 22.41], [-2.78, 4.19, 22.42], [-0.4, 0.92, 24.15], [2.4, 7.79, 24.31], [-2.37, 4.16, 24.31], [-0.48, 4.05, 24.44], [-3.1, 2.75, 25.36], [0.02, 9.45, 25.04], [-0.01, 5.95, 25.12], [-2.63, 5.82, 25.19], [-6.38, 5.65, 39.4], [-3.27, 6.04, 39.13], [-6.07, 8.0, 38.74], [-3.83, 3.88, 36.88], [-6.62, 5.84, 36.25], [-3.27, 6.06, 35.89], [-4.59, 6.97, 33.99], [-3.69, 3.82, 33.51], [-6.5, 5.76, 33.03], [-1.67, 4.96, 31.13], [-4.45, 6.84, 30.8], [-3.59, 3.77, 30.11], [-5.17, 4.69, 28.29], [-1.85, 4.82, 27.52], [-4.69, 7.07, 27.77], [-0.21, 3.96, 39.4], [2.9, 4.35, 39.13], [0.1, 6.31, 38.74], [-7.53, 8.97, 36.88], [-0.46, 4.14, 36.25], [2.9, 4.37, 35.89], [1.58, 5.28, 33.99], [-7.39, 8.91, 33.51], [-0.33, 4.06, 33.03], [-5.31, 10.05, 31.14], [1.76, 5.24, 30.57], [-7.21, 8.85, 30.15], [1.31, 3.05, 28.3], [-5.16, 10.02, 27.94], [1.75, 5.37, 27.25], [-3.91, 9.05, 39.4], [-0.8, 9.44, 39.13], [-3.6, 11.39, 38.74], [-1.36, 7.27, 36.88], [-4.16, 9.23, 36.25], [-0.8, 9.46, 35.89], [-2.12, 10.36, 33.99], [-1.23, 7.21, 33.51], [-4.03, 9.15, 33.03], [0.83, 8.37, 31.12], [-1.95, 10.27, 30.66], [-1.03, 7.08, 30.16], [-2.61, 8.02, 28.59], [1.14, 8.43, 27.76], [-1.76, 9.58, 26.95], [2.25, 7.35, 39.4], [0.43, 0.95, 39.13], [-2.36, 2.91, 38.74], [-5.06, 12.36, 36.88], [2.01, 7.54, 36.25], [0.43, 0.97, 35.89], [-0.89, 1.88, 33.99], [-4.93, 12.3, 33.51], [2.14, 7.45, 33.03], [-7.84, 6.7, 31.17], [-0.75, 1.8, 30.65], [-4.77, 12.24, 30.21], [3.88, 6.33, 28.21], [-7.7, 6.6, 27.7], [-0.65, 1.87, 27.54]], "largest_force_eV_per_A": 0.046}, "run_times": ["structure search with the learned potential PET-MAD and D3 (228 atoms): 514 s on 16 vCPUs (AMD EPYC).", "r²SCAN+rVV10 potentials and edges of a bulk crystal in our DFT code (8 atoms): 4 s on 16 vCPUs (AMD EPYC).", "HSE06 band edges of a bulk crystal in our DFT code (8 atoms): 5 s on 16 vCPUs (AMD EPYC).", "r²SCAN+rVV10 relaxation of a slab in our DFT code, 3 runs (60 to 228 atoms): 118 to 861 s each on 16 vCPUs (Intel Xeon).", "r²SCAN+rVV10 single point of a slab in our DFT code (228 atoms): 732 s on 60 vCPUs (Intel Xeon).", "r²SCAN+rVV10 single point of a slab in our DFT code, 2 runs (60 to 168 atoms): 82 to 254 s each on 16 vCPUs (Intel Xeon)."]}